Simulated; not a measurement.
{"material": "Pm-3n V₃Sn(100) on R-3c Ga₂O₃(10-11)", "family": "metals on semiconductors and insulators", "design": {"substrate": "Ga2O3 R-3c", "film": "V3Sn", "fit": 1}, "method": "One abrupt interface between two stoichiometric slabs in vacuum, at 0 K, with the film strained to the substrate. Indices are on the axes of each space group's standard setting. Each crystal was relaxed beforehand in r²SCAN+rVV10 in VASP. The learned potential PET-MAD ranked its faces and endings, and with D3 chose the arrangement, and but for magnetic metals and some other magnets set the film's thinning and inner displacements and each slab's far face, which DFT holds as they are. r²SCAN+rVV10 in our DFT code (PAW, 480 eV, dipole correction) relaxed up to 6 Å on each side of the interface, and the same atoms of each slab alone, for up to three pairs of endings. The values are those of the pair with the highest work of separation less the cost of its two cuts, which is the potential's less what the bare slabs gain in DFT. Band edges are those of the unstrained bulk crystals in HSE06, plus any spin–orbit shift from r²SCAN in VASP, lined up by the atoms' potentials in each slab's middle, and followed to the interface along any field there.", "check_against_measurements": {"summary": "The barriers were compared with published measurements on 249 pairs, whatever face was measured and with a pair's two barriers related by its measured gap, and were 0.45 eV off for electrons and 0.53 for holes (root mean square), with the largest misses on wide gaps. Their differences between two substrates under one metal beat predicting none, though for electrons only narrowly without the gaps of over 5 eV, but those between two metals on one substrate didn't: they were 0.44 eV off against 0.38, though 70% of those measured at 0.2 eV or more had the right sign. The works were compared with those of 62 pairs, mostly from liquid drops on ceramics or glass and then raised by 28% (the median by which the solid metals' calculated surface energies exceed their liquids' measured surface tensions), and were 0.76 J/m² too high on average, most of all on nitrides, SiC and diamond, and their differences were worse than predicting none (1.04 against 0.54 J/m²). The dipole is unchecked. Where two metals' barriers were calculated to differ by 0.65 eV or more, the measured difference was typically a third of that, so a ranking of metals is the calculation's, and may not hold in real contacts. The 25 electron barriers that were calculated at 0.6 eV or less, with 1.5 eV or more for holes, were 0.5 eV too low on average. About a fifth of the library was added after this comparison: most of its magnets, ordered alloys and semimetals, every crystal of over 24 atoms, and those with Pr, Nd or a noble gas. Eleven electron barriers with those metals, seven of them Cr's, were then 0.77 eV off, or 0.43 without Cr on BN, which was 2.2 eV too low. Three more were stopped unfinished.", "properties": {"electron barrier": {"bar": "missed, with an error in a change of substrate of 0.63 eV, against a bar of 0.40 and 1.31 for predicting no change", "least_change_taken_as_resolved": "0.65 eV"}, "hole barrier": {"bar": "missed, with an error in a change of substrate of 0.80 eV, against a bar of 0.40 and 1.71 for predicting no change", "least_change_taken_as_resolved": "0.8 eV"}}, "failed": {"a barrier's change between two metals on one substrate": "an error of 0.44 eV, against a bar of 0.40 and 0.38 for predicting no change", "work of separation": "an error in a change of 1.04 J/m², against a bar of 0.45 and 0.54 for predicting no change"}}, "known_limit": "Against measurements of liquid metals on crystals with a gap, this method's works of separation did worse than predicting no change. They are those of ideal, clean faces, and can be many times the measured ones, above all on diamond, SiC and nitrides. Our DFT code often warns that a k-mesh, which is shifted off Γ, lacks the crystal's symmetry. For 107 bulk crystals with that warning, the HSE06 gaps were within 0.1 eV of VASP's. Its effect on the slabs is untested.", "warnings": ["Nothing tests how far the two crystals would react in time, or whether this interface could be grown. Other faces, endings or oxygen contents can give very different values."], "caution": "Some of these results are doubtful; see the notes after them.", "substrate": {"formula": "Ga2O3", "space_group": "R-3c", "lattice_lengths_A": [4.985, 4.985, 13.421], "face": "(10-11)", "cells_in_the_ending": 1, "outer_planes_before_relaxing": "O, Ga at 0.4 Å, O at 0.8 Å, Ga at 1.2 Å", "on_the_relaxed_bare_face": "each element's outermost atom lies at a depth of 0.0 Å for O and 0.7 Å for Ga", "hse06_gap_eV": 4.63, "r2scan_rvv10_gap_without_spin_orbit_coupling_eV": 3.53, "spin_orbit_coupling_included": true, "bare_ionisation_energy_eV": 9.11, "bare_electron_affinity_eV": 4.48}, "film": {"formula": "V3Sn", "space_group": "Pm-3n", "lattice_lengths_A": [4.928, 4.928, 4.928], "face": "(100)", "cells_in_the_ending": 1, "outer_planes_before_relaxing": "V, V₂Sn at 1.2 Å, V at 2.5 Å", "on_the_relaxed_bare_face": "each element's outermost atom lies at a depth of 0.0 Å for V and 0.9 Å for Sn", "note": "The lattice lengths are the unstrained crystal's, and the bare levels the strained film's.", "bare_work_function_eV": 3.66}, "fit": "2 cells of V₃Sn(100) on 2 of Ga₂O₃(10-11), with [010] along [1-210], in 46.9 Å² and 130 atoms; the film is strained by +1.2% and −4.6% in the plane and +1.9% along its normal", "values": {"electron_barrier_eV": 0.24, "hole_barrier_eV": 4.4, "work_of_separation_J_per_m2": 2.91, "shortest_distance_across_A": 1.98, "interface_dipole_eV": -1.06}, "standard_errors": {"electron_barrier_eV": 0.2, "hole_barrier_eV": 0.2, "interface_dipole_eV": 0.2}, "definitions": {"electron_barrier_eV": "The substrate's conduction edge less the Fermi level.", "hole_barrier_eV": "The Fermi level less the substrate's valence edge.", "work_of_separation_J_per_m2": "The energy to part the interface into two relaxed slabs, with the film still strained.", "shortest_distance_across_A": "The shortest distance between an atom of the substrate and one of the film.", "interface_dipole_eV": "How far joining raises the film's levels against the substrate's, from where a common vacuum level puts them.", "standard_errors": "Rough allowances for tied endings, a field in a slab, charge in r²SCAN's bands or a semimetal's gap on the k-mesh. They aren't statistical, and leave out the method's own error."}, "search": ["the learned potential PET-MAD, with D3's dispersion, relaxed 32 placings of 2 pairs of endings, and has a work of separation of 3.27 J/m² for this one", "Ga₂O₃ ends, before relaxing and in one cell of its face, in O, Ga at 0.4 Å, O at 0.8 Å, Ga at 1.2 Å", "V₃Sn ends, before relaxing and in one cell of its face, in V, V₂Sn at 1.2 Å, V at 2.5 Å"], "other_endings": ["in the same DFT with V₃Sn ending in V₂Sn, V at 1.2 Å, V₂Sn at 2.5 Å, which ranks 0.89 J/m² behind: electron barrier 0.73 eV, hole barrier 3.90 eV, dipole −0.95 eV and work of separation 1.91 J/m², with a bare work function of 4.26 eV for V₃Sn and V–O nearest across (its joined cell's furthest atom, of Ga, moved 0.70 Å)"], "bonding": "shortest distance across 1.98 Å (V–O, the film's atom first); contacts within 1.17 times their covalent radii and 0.7 Å of both atoms' shortest: V–O 17.1 per nm² at 1.98–2.31 Å, V–Ga 10.7 per nm² at 2.50–2.84 Å, Sn–Ga 2.1 per nm² at 2.94 Å", "structure": {"cell_A": [[4.985, 0.0, 0.0], [0.0, 9.399, 0.0], [0.0, 0.0, 44.8]], "symbols": "O Ga O Ga O O Ga O Ga O O Ga O Ga O O Ga O Ga O O Ga O Ga O O Ga O Ga O O Ga O Ga O O Ga O Ga O O Ga O Ga O O Ga O Ga O O Ga O Ga O O Ga O Ga O O Ga O Ga O O Ga O Ga O O Ga O Ga O O Ga O Ga O O Ga O Ga O O Ga O Ga O V V Sn V V V Sn V V V Sn V V V Sn V V V Sn V V V Sn V V V Sn V V V Sn V V V Sn V V V Sn V", "substrate_atoms": 90, "positions_from_the_learned_potential_A": [[1.04, 4.53, 7.21], [2.55, 3.93, 7.95], [3.79, 2.56, 8.06], [2.79, 0.97, 8.42], [0.96, 0.72, 8.7], [1.71, 3.15, 9.52], [0.03, 2.32, 9.62], [3.58, 0.95, 10.18], [2.49, 4.29, 10.76], [4.25, 3.58, 10.96], [0.78, 1.32, 11.42], [2.5, 0.6, 11.78], [1.49, 3.94, 12.3], [0.0, 2.58, 12.67], [3.25, 1.84, 13.05], [4.23, 4.33, 13.49], [2.49, 3.58, 13.86], [0.98, 2.24, 14.3], [2.49, 0.89, 14.73], [4.23, 0.15, 15.1], [3.25, 2.64, 15.54], [0.0, 1.89, 15.92], [1.51, 0.55, 16.35], [2.49, 3.9, 16.78], [0.76, 3.16, 17.16], [4.23, 0.95, 17.6], [2.49, 0.21, 17.97], [3.47, 3.56, 18.41], [0.0, 2.22, 18.84], [1.74, 1.47, 19.21], [0.76, 3.96, 19.65], [2.49, 3.24, 19.98], [4.01, 1.89, 20.48], [2.47, 0.55, 20.83], [3.25, 4.45, 21.29], [1.72, 2.26, 21.72], [4.98, 1.53, 22.08], [3.48, 0.22, 22.44], [2.5, 3.5, 22.92], [4.22, 2.74, 23.49], [0.8, 0.53, 23.73], [0.02, 4.48, 24.13], [1.59, 3.13, 24.6], [0.34, 1.72, 25.12], [2.82, 0.79, 25.75], [3.53, 9.23, 7.21], [0.05, 8.63, 7.95], [1.29, 7.26, 8.06], [0.3, 5.67, 8.42], [3.45, 5.42, 8.7], [4.2, 7.85, 9.52], [2.52, 7.02, 9.62], [1.09, 5.65, 10.18], [4.98, 8.99, 10.76], [1.75, 8.27, 10.96], [3.27, 6.02, 11.42], [0.01, 5.3, 11.78], [3.98, 8.64, 12.3], [2.49, 7.28, 12.67], [0.76, 6.54, 13.05], [1.74, 9.03, 13.49], [0.0, 8.28, 13.86], [3.47, 6.94, 14.3], [0.0, 5.59, 14.73], [1.74, 4.85, 15.1], [0.76, 7.34, 15.54], [2.49, 6.59, 15.92], [4.01, 5.25, 16.35], [0.0, 8.6, 16.78], [3.25, 7.86, 17.16], [1.74, 5.65, 17.6], [0.0, 4.91, 17.97], [0.98, 8.26, 18.41], [2.49, 6.92, 18.84], [4.23, 6.17, 19.21], [3.25, 8.66, 19.65], [4.98, 7.92, 19.99], [1.5, 6.56, 20.49], [4.98, 5.22, 20.87], [0.77, 9.14, 21.29], [4.19, 6.95, 21.73], [2.48, 6.19, 22.07], [0.96, 4.85, 22.53], [4.97, 8.18, 22.93], [1.67, 7.4, 23.42], [3.25, 5.21, 23.75], [2.48, 9.17, 23.91], [3.92, 8.06, 24.51], [2.4, 6.28, 25.05], [0.56, 5.61, 25.52], [4.17, 1.03, 37.15], [1.86, 1.03, 37.15], [0.52, 8.08, 37.59], [3.01, 8.09, 36.21], [0.52, 9.27, 34.94], [0.52, 6.92, 34.93], [3.01, 1.04, 34.77], [3.01, 8.09, 33.55], [4.2, 1.05, 32.36], [1.83, 1.05, 32.36], [0.52, 8.1, 32.36], [3.02, 8.1, 31.18], [0.53, 9.27, 29.9], [0.54, 6.93, 29.87], [3.03, 1.07, 29.86], [3.09, 8.08, 28.62], [4.23, 1.01, 27.34], [1.78, 1.08, 27.45], [0.63, 8.09, 27.37], [3.19, 8.3, 26.33], [4.17, 5.73, 37.15], [1.86, 5.73, 37.15], [0.52, 3.38, 37.59], [3.01, 3.39, 36.21], [0.52, 4.57, 34.94], [0.52, 2.22, 34.93], [3.01, 5.74, 34.77], [3.01, 3.39, 33.55], [4.2, 5.75, 32.36], [1.83, 5.75, 32.36], [0.52, 3.4, 32.36], [3.01, 3.41, 31.18], [0.54, 4.59, 29.92], [0.53, 2.23, 29.91], [3.04, 5.74, 29.85], [2.89, 3.43, 28.49], [4.19, 5.79, 27.24], [1.78, 5.68, 27.4], [0.38, 3.42, 27.46], [2.89, 2.88, 26.16]], "relaxed_positions_A": [[1.04, 4.53, 7.21], [2.55, 3.93, 7.95], [3.79, 2.56, 8.06], [2.79, 0.97, 8.42], [0.96, 0.72, 8.7], [1.71, 3.15, 9.52], [0.03, 2.32, 9.62], [3.58, 0.95, 10.18], [2.49, 4.29, 10.76], [4.25, 3.58, 10.96], [0.78, 1.32, 11.42], [2.5, 0.6, 11.78], [1.49, 3.94, 12.3], [0.0, 2.58, 12.67], [3.25, 1.84, 13.05], [4.23, 4.33, 13.49], [2.49, 3.58, 13.86], [0.98, 2.24, 14.3], [2.49, 0.89, 14.73], [4.23, 0.15, 15.1], [3.25, 2.64, 15.54], [0.0, 1.89, 15.92], [1.51, 0.55, 16.35], [2.49, 3.9, 16.78], [0.76, 3.16, 17.16], [4.23, 0.95, 17.6], [2.49, 0.21, 17.97], [3.47, 3.56, 18.41], [0.0, 2.22, 18.84], [1.74, 1.47, 19.21], [0.76, 3.96, 19.65], [2.49, 3.23, 20.02], [4.01, 1.89, 20.46], [2.47, 0.54, 20.85], [3.25, 4.47, 21.26], [1.72, 2.27, 21.7], [4.98, 1.55, 22.11], [3.49, 0.22, 22.44], [2.51, 3.5, 22.94], [4.22, 2.77, 23.42], [0.82, 0.55, 23.71], [0.04, 4.46, 24.15], [1.6, 3.13, 24.59], [0.41, 1.67, 25.2], [2.81, 0.75, 25.79], [3.53, 9.23, 7.21], [0.05, 8.63, 7.95], [1.29, 7.26, 8.06], [0.3, 5.67, 8.42], [3.45, 5.42, 8.7], [4.2, 7.85, 9.52], [2.52, 7.02, 9.62], [1.09, 5.65, 10.18], [4.98, 8.99, 10.76], [1.75, 8.27, 10.96], [3.27, 6.02, 11.42], [0.01, 5.3, 11.78], [3.98, 8.64, 12.3], [2.49, 7.28, 12.67], [0.76, 6.54, 13.05], [1.74, 9.03, 13.49], [0.0, 8.28, 13.86], [3.47, 6.94, 14.3], [0.0, 5.59, 14.73], [1.74, 4.85, 15.1], [0.76, 7.34, 15.54], [2.49, 6.59, 15.92], [4.01, 5.25, 16.35], [0.0, 8.6, 16.78], [3.25, 7.86, 17.16], [1.74, 5.65, 17.6], [0.0, 4.91, 17.97], [0.98, 8.26, 18.41], [2.49, 6.92, 18.84], [4.23, 6.17, 19.21], [3.25, 8.66, 19.65], [4.99, 7.92, 20.03], [1.51, 6.56, 20.46], [4.98, 5.22, 20.9], [0.77, 9.16, 21.27], [4.2, 6.96, 21.71], [2.48, 6.2, 22.09], [0.98, 4.85, 22.52], [4.97, 8.18, 22.96], [1.68, 7.42, 23.36], [3.26, 5.22, 23.73], [2.49, 9.14, 23.94], [3.92, 8.04, 24.51], [2.44, 6.23, 25.12], [0.6, 5.59, 25.52], [4.21, 1.03, 37.23], [1.9, 1.04, 37.23], [0.56, 8.08, 37.67], [3.05, 8.09, 36.29], [0.56, 9.27, 35.02], [0.56, 6.92, 35.01], [3.05, 1.04, 34.85], [3.05, 8.09, 33.63], [4.24, 1.05, 32.44], [1.87, 1.05, 32.44], [0.56, 8.1, 32.44], [3.05, 8.11, 31.23], [0.6, 9.26, 29.95], [0.6, 6.94, 29.92], [3.11, 1.08, 29.92], [3.09, 8.07, 28.67], [4.27, 1.04, 27.34], [1.8, 1.09, 27.52], [0.64, 8.1, 27.4], [3.19, 8.3, 26.36], [4.21, 5.73, 37.23], [1.9, 5.74, 37.23], [0.56, 3.38, 37.67], [3.05, 3.4, 36.29], [0.56, 4.57, 35.02], [0.56, 2.22, 35.01], [3.05, 5.74, 34.85], [3.05, 3.39, 33.63], [4.24, 5.75, 32.44], [1.87, 5.75, 32.44], [0.56, 3.4, 32.44], [3.03, 3.4, 31.24], [0.6, 4.58, 29.99], [0.62, 2.22, 29.98], [3.1, 5.74, 29.94], [2.88, 3.44, 28.53], [4.2, 5.82, 27.31], [1.82, 5.67, 27.48], [0.38, 3.41, 27.57], [2.91, 2.86, 26.2]], "largest_force_eV_per_A": 0.053}, "notes_on_the_results": {"warnings": ["The Fermi level has reached r²SCAN's own conduction band, whose carriers hold it back, so the barriers are less sure. The edges are read just behind the relaxed atoms.", "The crystals have begun to react or mix, and the values include that. These atoms have lost at least half of their shortest bonds to their own crystal, and are bonded to the other: 1 O of Ga₂O₃ (from Ga to V)."]}, "run_times": ["structure search with the learned potential PET-MAD and D3 (130 atoms): 509 s on 16 vCPUs (AMD EPYC).", "r²SCAN+rVV10 potentials and edges of a bulk crystal in our DFT code (10 atoms): 5 s on 16 vCPUs (AMD EPYC).", "HSE06 band edges of a bulk crystal in our DFT code (10 atoms): 7 s on 16 vCPUs (AMD EPYC).", "r²SCAN+rVV10 relaxation of a slab in our DFT code, 5 runs (40 to 130 atoms): 61 to 859 s each on 16 vCPUs (AMD EPYC, Intel Xeon).", "r²SCAN+rVV10 single point of a slab in our DFT code, 2 runs (130 atoms): 181 to 194 s each on 60 vCPUs (AMD EPYC, Intel Xeon).", "r²SCAN+rVV10 single point of a slab in our DFT code, 3 runs (40 to 90 atoms): 48 to 104 s each on 16 vCPUs (AMD EPYC, Intel Xeon)."]}